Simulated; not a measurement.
{"material": "Pnnm RuSb₂(010) on F-43m GaSb(110)", "family": "junctions of semiconductors and insulators", "design": {"substrate": "GaSb", "film": "RuSb2", "fit": 1}, "method": "One abrupt interface between two stoichiometric slabs in vacuum, at 0 K, with the film strained to the substrate. Indices are on the axes of each space group's standard setting. Each crystal was relaxed beforehand in r²SCAN+rVV10 in VASP. The learned potential PET-MAD ranked its faces and endings, and with D3 chose the arrangement, and but for magnetic metals and some other magnets set the film's thinning and inner displacements and each slab's far face, which DFT holds as they are. r²SCAN+rVV10 in our DFT code (PAW, 480 eV, dipole correction) relaxed up to 6 Å on each side of the interface, and the same atoms of each slab alone, for up to three pairs of endings. The values are those of the pair with the highest work of separation less the cost of its two cuts, which is the potential's less what the bare slabs gain in DFT. Band edges are those of the unstrained bulk crystals in HSE06, plus any spin–orbit shift from r²SCAN in VASP, lined up by the atoms' potentials in each slab's middle, and followed to the interface along any field there.", "check_against_measurements": {"summary": "The valence offsets were compared with published measurements on 103 pairs, whatever face was measured, and the conduction offsets on 40, many of them derived from measured gaps. They were 0.91 and 0.93 eV off (root mean square). Half of the valence offsets were within 0.38 eV, but 19 missed by over 1 eV, and the worst by 3.9 eV. Sorted afterwards, those with a face that is said to be made neutral by a partly filled plane, or with a warning of a field, did no better than predicting no change, and those with a gap of over 6 eV were about 1.2 eV off. The work and the dipole are unchecked. About a fifth of the library was added after this comparison: most of its magnets, ordered alloys and semimetals, every crystal of over 24 atoms, and those with Pr, Nd or a noble gas.", "properties": {"valence offset": {"bar": "missed, with a mean error in a change of 0.92 eV, against a bar of 0.35 and 1.76 for predicting no change", "least_change_taken_as_resolved": "0.95 eV"}, "conduction offset": {"bar": "missed, with a mean error in a change of 0.70 eV, against a bar of 0.35 and 1.42 for predicting no change", "least_change_taken_as_resolved": "0.95 eV"}}}, "known_limit": "Our DFT code often warns that a k-mesh, which is shifted off Γ, lacks the crystal's symmetry. For 107 bulk crystals with that warning, the HSE06 gaps were within 0.1 eV of VASP's. Its effect on the slabs is untested.", "warnings": ["Nothing tests how far the two crystals would react in time, or whether this interface could be grown. Other faces, endings or oxygen contents can give very different values."], "caution": "Some of these results are doubtful; see the notes after them.", "substrate": {"formula": "GaSb", "space_group": "F-43m", "lattice_lengths_A": [6.11, 6.11, 6.11], "face": "(110)", "cells_in_the_ending": 1, "outer_planes_before_relaxing": "GaSb, GaSb at 2.2 Å", "on_the_relaxed_bare_face": "each element's outermost atom lies at a depth of 0.0 Å for Sb and 0.8 Å for Ga", "hse06_gap_eV": 0.61, "r2scan_rvv10_gap_without_spin_orbit_coupling_eV": 0.49, "spin_orbit_coupling_included": true, "bare_ionisation_energy_eV": 4.57, "bare_electron_affinity_eV": 3.95}, "film": {"formula": "RuSb2", "space_group": "Pnnm", "lattice_lengths_A": [5.96, 6.696, 3.201], "face": "(010)", "cells_in_the_ending": 1, "outer_planes_before_relaxing": "Sb, Ru at 0.9 Å, Sb at 1.9 Å", "on_the_relaxed_bare_face": "each element's outermost atom lies at a depth of 0.0 Å for Sb and 1.1 Å for Ru", "note": "The lattice lengths are the unstrained crystal's, and the bare levels the strained film's.", "hse06_gap_eV": 0.52, "r2scan_rvv10_gap_without_spin_orbit_coupling_eV": 0.17, "spin_orbit_coupling_included": true, "bare_ionisation_energy_eV": 5.33, "bare_electron_affinity_eV": 4.81}, "fit": "4 cells of RuSb₂(010) on 3 of GaSb(110), with [100] along [001], in 79.2 Å² and 150 atoms; the film is strained by +2.5% and +1.2% in the plane and −0.9% along its normal", "values": {"valence_offset_eV": -0.61, "conduction_offset_eV": -0.7, "work_of_separation_J_per_m2": 1.34, "shortest_distance_across_A": 2.65, "interface_dipole_eV": 0.16, "alignment": "a broken gap (type III), with the lower conduction edge in RuSb₂ and the higher valence edge in GaSb"}, "standard_errors": {"valence_offset_eV": 0.2, "conduction_offset_eV": 0.2, "interface_dipole_eV": 0.2}, "definitions": {"valence_offset_eV": "The film's valence edge less the substrate's.", "conduction_offset_eV": "The film's conduction edge less the substrate's.", "work_of_separation_J_per_m2": "The energy to part the interface into two relaxed slabs, with the film still strained.", "shortest_distance_across_A": "The shortest distance between an atom of the substrate and one of the film.", "interface_dipole_eV": "How far joining raises the film's levels against the substrate's, from where a common vacuum level puts them.", "standard_errors": "Rough allowances for tied endings, a field in a slab, charge in r²SCAN's bands or a semimetal's gap on the k-mesh. They aren't statistical, and leave out the method's own error."}, "search": ["the learned potential PET-MAD, with D3's dispersion, relaxed 32 placings, and has a work of separation of 1.40 J/m² for this one", "GaSb ends, before relaxing and in one cell of its face, in GaSb, GaSb at 2.2 Å", "RuSb₂ ends, before relaxing and in one cell of its face, in Sb, Ru at 0.9 Å, Sb at 1.9 Å"], "other_endings": [], "bonding": "shortest distance across 2.65 Å (Sb–Ga, the film's atom first); contacts within 1.17 times their covalent radii and 0.7 Å of both atoms' shortest: Sb–Ga 3.8 per nm² at 2.65–2.80 Å, Ru–Sb 3.8 per nm² at 2.72–2.93 Å", "structure": {"cell_A": [[0.0, 6.11, 0.0], [-12.961, 0.0, 0.0], [0.0, 0.0, 60.48]], "symbols": "Ga Sb Ga Sb Ga Sb Ga Sb Ga Sb Ga Sb Ga Sb Ga Sb Ga Sb Ga Sb Ga Sb Ga Sb Ga Sb Ga Sb Ga Sb Ga Sb Ga Sb Ga Sb Ga Sb Ga Sb Ga Sb Ga Sb Ga Sb Ga Sb Ga Sb Ga Sb Ga Sb Ga Sb Ga Sb Ga Sb Ga Sb Ga Sb Ga Sb Sb Ru Sb Sb Ru Sb Sb Ru Sb Sb Ru Sb Sb Ru Sb Sb Ru Sb Sb Ru Sb Sb Ru Sb Sb Ru Sb Sb Ru Sb Sb Ru Sb Sb Ru Sb Sb Ru Sb Sb Ru Sb Sb Ru Sb Sb Ru Sb Sb Ru Sb Sb Ru Sb Sb Ru Sb Sb Ru Sb Sb Ru Sb Sb Ru Sb Sb Ru Sb Sb Ru Sb Sb Ru Sb Sb Ru Sb Sb Ru Sb Sb Ru Sb", "substrate_atoms": 66, "positions_from_the_learned_potential_A": [[-4.33, 0.46, 8.28], [-6.49, 1.74, 7.5], [-6.48, 3.03, 9.84], [-4.32, 4.57, 9.96], [-8.64, 0.01, 12.11], [-6.48, 1.55, 12.07], [-6.48, 3.05, 14.25], [-8.64, 4.58, 14.25], [-8.64, 0.0, 16.41], [-6.48, 1.53, 16.41], [-6.48, 3.05, 18.57], [-8.64, 4.58, 18.57], [-8.64, 0.0, 20.73], [-6.48, 1.53, 20.73], [-6.48, 3.05, 22.89], [-8.64, 4.58, 22.89], [-8.65, 6.1, 25.06], [-6.51, 1.56, 25.1], [-6.48, 3.07, 27.31], [-8.65, 4.6, 27.25], [-8.61, 0.13, 29.34], [-6.3, 1.61, 29.54], [-0.01, 0.46, 8.28], [-2.17, 1.74, 7.5], [-2.16, 3.03, 9.84], [-12.96, 4.57, 9.96], [-4.32, 0.01, 12.11], [-2.16, 1.55, 12.07], [-2.16, 3.05, 14.25], [-4.32, 4.58, 14.25], [-4.32, 0.0, 16.41], [-2.16, 1.53, 16.41], [-2.16, 3.05, 18.57], [-4.32, 4.58, 18.57], [-4.32, 0.0, 20.73], [-2.16, 1.53, 20.73], [-2.16, 3.05, 22.89], [-4.32, 4.58, 22.89], [-4.34, 0.05, 25.0], [-2.16, 1.53, 25.05], [-2.18, 3.04, 27.23], [-4.32, 4.56, 27.07], [-4.24, 6.09, 29.15], [-2.18, 1.6, 29.46], [-8.65, 0.46, 8.28], [-10.81, 1.74, 7.5], [-10.8, 3.03, 9.84], [-8.64, 4.57, 9.96], [-12.96, 0.01, 12.11], [-10.8, 1.55, 12.07], [-10.8, 3.05, 14.25], [0.0, 4.58, 14.25], [0.0, 0.0, 16.41], [-10.8, 1.53, 16.41], [-10.8, 3.05, 18.57], [0.0, 4.58, 18.57], [0.0, 0.0, 20.73], [-10.8, 1.53, 20.73], [-10.8, 3.05, 22.89], [0.0, 4.58, 22.89], [-12.94, 0.04, 25.0], [-10.78, 1.56, 25.11], [-10.82, 3.06, 27.34], [-0.02, 4.55, 27.07], [-0.11, 0.02, 29.11], [-10.98, 1.6, 29.58], [-0.67, 0.64, 52.98], [-12.01, 2.48, 51.86], [-0.66, 4.53, 51.06], [-12.01, 1.46, 49.53], [-0.67, 5.65, 48.63], [-12.01, 3.73, 47.7], [-0.67, 0.68, 46.24], [-12.01, 2.6, 45.31], [-0.67, 4.53, 44.38], [-12.01, 1.47, 42.92], [-0.67, 5.66, 41.99], [-12.01, 3.73, 41.07], [-0.67, 0.68, 39.6], [-12.01, 2.6, 38.67], [-0.67, 4.53, 37.75], [-12.01, 1.47, 36.28], [-0.66, 5.67, 35.34], [-12.01, 3.72, 34.44], [-0.62, 0.72, 32.94], [-11.87, 2.63, 32.03], [-0.53, 4.54, 31.2], [-3.91, 0.64, 52.98], [-2.29, 2.48, 51.86], [-3.9, 4.53, 51.06], [-2.29, 1.46, 49.53], [-3.92, 5.65, 48.63], [-2.29, 3.73, 47.7], [-3.91, 0.68, 46.24], [-2.29, 2.6, 45.31], [-3.91, 4.53, 44.38], [-2.29, 1.47, 42.92], [-3.91, 5.66, 41.99], [-2.29, 3.73, 41.07], [-3.91, 0.68, 39.6], [-2.29, 2.6, 38.67], [-3.91, 4.53, 37.75], [-2.29, 1.47, 36.28], [-3.91, 5.67, 35.32], [-2.28, 3.73, 34.4], [-3.93, 0.77, 32.89], [-2.15, 2.65, 31.94], [-3.98, 4.46, 31.23], [-7.15, 0.64, 52.98], [-5.53, 2.48, 51.86], [-7.15, 4.53, 51.06], [-5.53, 1.46, 49.53], [-7.16, 5.65, 48.63], [-5.53, 3.73, 47.7], [-7.15, 0.68, 46.24], [-5.53, 2.6, 45.31], [-7.15, 4.53, 44.38], [-5.53, 1.47, 42.92], [-7.15, 5.66, 41.99], [-5.53, 3.73, 41.07], [-7.15, 0.68, 39.6], [-5.53, 2.6, 38.67], [-7.15, 4.53, 37.75], [-5.53, 1.47, 36.28], [-7.15, 5.66, 35.38], [-5.53, 3.73, 34.42], [-7.19, 0.73, 33.04], [-5.77, 2.66, 31.99], [-7.3, 4.62, 31.26], [-10.39, 0.64, 52.98], [-8.77, 2.48, 51.86], [-10.39, 4.53, 51.06], [-8.77, 1.46, 49.53], [-10.4, 5.65, 48.63], [-8.77, 3.73, 47.7], [-10.39, 0.68, 46.24], [-8.77, 2.6, 45.31], [-10.39, 4.53, 44.38], [-8.77, 1.47, 42.92], [-10.39, 5.66, 41.99], [-8.77, 3.73, 41.07], [-10.39, 0.68, 39.6], [-8.77, 2.6, 38.67], [-10.39, 4.53, 37.75], [-8.77, 1.47, 36.28], [-10.4, 5.65, 35.38], [-8.77, 3.73, 34.51], [-10.37, 0.72, 33.05], [-8.81, 2.67, 32.21], [-10.32, 4.6, 31.24]], "relaxed_positions_A": [[-4.33, 0.46, 8.28], [-6.49, 1.74, 7.5], [-6.48, 3.03, 9.84], [-4.32, 4.57, 9.96], [-8.64, 0.01, 12.11], [-6.48, 1.55, 12.07], [-6.48, 3.05, 14.25], [-8.64, 4.58, 14.25], [-8.64, 0.0, 16.41], [-6.48, 1.53, 16.41], [-6.48, 3.05, 18.57], [-8.64, 4.58, 18.57], [-8.64, 0.0, 20.73], [-6.48, 1.53, 20.73], [-6.48, 3.05, 22.89], [-8.64, 4.58, 22.89], [-8.63, 6.1, 25.05], [-6.49, 1.55, 25.1], [-6.43, 3.08, 27.29], [-8.6, 4.62, 27.25], [-8.43, 0.19, 29.31], [-6.2, 1.64, 29.53], [-0.01, 0.46, 8.28], [-2.17, 1.74, 7.5], [-2.16, 3.03, 9.84], [-12.96, 4.57, 9.96], [-4.32, 0.01, 12.11], [-2.16, 1.55, 12.07], [-2.16, 3.05, 14.25], [-4.32, 4.58, 14.25], [-4.32, 0.0, 16.41], [-2.16, 1.53, 16.41], [-2.16, 3.05, 18.57], [-4.32, 4.58, 18.57], [-4.32, 0.0, 20.73], [-2.16, 1.53, 20.73], [-2.16, 3.05, 22.89], [-4.32, 4.58, 22.89], [-4.31, 0.06, 24.98], [-2.12, 1.52, 25.06], [-2.12, 3.02, 27.24], [-4.26, 4.55, 27.03], [-4.19, 6.1, 29.09], [-2.16, 1.61, 29.5], [-8.65, 0.46, 8.28], [-10.81, 1.74, 7.5], [-10.8, 3.03, 9.84], [-8.64, 4.57, 9.96], [-12.96, 0.01, 12.11], [-10.8, 1.55, 12.07], [-10.8, 3.05, 14.25], [0.0, 4.58, 14.25], [0.0, 0.0, 16.41], [-10.8, 1.53, 16.41], [-10.8, 3.05, 18.57], [0.0, 4.58, 18.57], [0.0, 0.0, 20.73], [-10.8, 1.53, 20.73], [-10.8, 3.05, 22.89], [0.0, 4.58, 22.89], [-12.9, 0.02, 25.02], [-10.76, 1.57, 25.13], [-10.76, 3.05, 27.39], [0.03, 4.55, 27.11], [-0.09, 0.01, 29.18], [-10.87, 1.57, 29.65], [-0.77, 0.61, 53.03], [-12.11, 2.45, 51.91], [-0.76, 4.5, 51.11], [-12.11, 1.43, 49.57], [-0.77, 5.62, 48.67], [-12.11, 3.7, 47.74], [-0.77, 0.65, 46.28], [-12.11, 2.57, 45.35], [-0.77, 4.5, 44.43], [-12.11, 1.44, 42.96], [-0.77, 5.63, 42.04], [-12.11, 3.7, 41.11], [-0.77, 0.65, 39.64], [-12.11, 2.57, 38.72], [-0.77, 4.5, 37.79], [-12.11, 1.44, 36.33], [-0.78, 5.64, 35.4], [-12.12, 3.7, 34.49], [-0.75, 0.7, 33.01], [-12.0, 2.58, 32.15], [-0.64, 4.52, 31.26], [-4.01, 0.61, 53.03], [-2.39, 2.45, 51.91], [-4.0, 4.5, 51.11], [-2.39, 1.43, 49.57], [-4.01, 5.62, 48.67], [-2.39, 3.7, 47.74], [-4.01, 0.65, 46.28], [-2.39, 2.57, 45.35], [-4.01, 4.5, 44.43], [-2.39, 1.44, 42.96], [-4.01, 5.63, 42.04], [-2.39, 3.7, 41.11], [-4.01, 0.65, 39.64], [-2.39, 2.57, 38.72], [-4.01, 4.5, 37.79], [-2.39, 1.44, 36.33], [-4.01, 5.65, 35.38], [-2.39, 3.71, 34.44], [-4.03, 0.73, 32.97], [-2.35, 2.66, 32.0], [-4.05, 4.53, 31.21], [-7.25, 0.61, 53.03], [-5.63, 2.45, 51.91], [-7.24, 4.5, 51.11], [-5.63, 1.43, 49.57], [-7.25, 5.62, 48.67], [-5.63, 3.7, 47.74], [-7.25, 0.65, 46.28], [-5.63, 2.57, 45.35], [-7.25, 4.5, 44.43], [-5.63, 1.44, 42.96], [-7.25, 5.63, 42.04], [-5.63, 3.7, 41.11], [-7.25, 0.65, 39.64], [-5.63, 2.57, 38.72], [-7.25, 4.5, 37.79], [-5.63, 1.44, 36.33], [-7.24, 5.63, 35.41], [-5.63, 3.71, 34.46], [-7.27, 0.7, 33.06], [-5.75, 2.67, 32.03], [-7.42, 4.56, 31.27], [-10.49, 0.61, 53.03], [-8.87, 2.45, 51.91], [-10.48, 4.5, 51.11], [-8.87, 1.43, 49.57], [-10.49, 5.62, 48.67], [-8.87, 3.7, 47.74], [-10.49, 0.65, 46.28], [-8.87, 2.57, 45.35], [-10.49, 4.5, 44.43], [-8.87, 1.44, 42.96], [-10.49, 5.63, 42.04], [-8.87, 3.7, 41.11], [-10.49, 0.65, 39.64], [-8.87, 2.57, 38.72], [-10.49, 4.5, 37.79], [-8.87, 1.44, 36.33], [-10.5, 5.61, 35.41], [-8.87, 3.71, 34.52], [-10.49, 0.59, 33.04], [-8.93, 2.61, 32.23], [-10.48, 4.46, 31.11]], "largest_force_eV_per_A": 0.068}, "notes_on_the_results": {"warnings": ["In r²SCAN's narrower gaps the two crystals' bands overlap, so charge that passes between them may make the offsets too small."]}, "run_times": ["structure search with the learned potential PET-MAD and D3 (150 atoms): 195 s on 16 vCPUs (AMD EPYC).", "r²SCAN+rVV10 potentials and edges of a bulk crystal in our DFT code, 2 runs (2 to 6 atoms): 4 to 5 s each on 16 vCPUs (AMD EPYC).", "HSE06 band edges of a bulk crystal in our DFT code, 2 runs (2 to 6 atoms): 8 to 38 s each on 16 vCPUs (AMD EPYC, Intel Xeon).", "r²SCAN+rVV10 relaxation of a slab in our DFT code, 3 runs (66 to 150 atoms): 69 to 3,242 s each on 16 vCPUs (AMD EPYC, Intel Xeon).", "r²SCAN+rVV10 single point of a slab in our DFT code, 3 runs (66 to 150 atoms): 43 to 408 s each on 16 vCPUs (AMD EPYC, Intel Xeon)."]}